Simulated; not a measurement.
{"property": "segregation of a dopant, solute or vacancy to a planar fault", "host": "SiC", "host_structure": "zinc-blende", "fault": "intrinsic stacking fault on (1 1 1)", "guest": "Si on a site of C, neutral", "series": ["Guests on sites of C at the intrinsic stacking fault on (1 1 1) in zinc-blende SiC"], "definition": "A segregation energy is that of the cell with the guest at a site, less that with it at the reference, 12.9 Å from the fault's middle. A negative one means that the fault binds the guest. The record is for this charge alone, which needn't be the stable one.", "method": "r²SCAN in VASP 6.6.1, with plane waves and PAW, in a fixed periodic cell of 264 sites, in which the faults lie 28 Å apart and the guest 10.7 Å from its images. The learned potential PET-MAD, which knows no charge, relaxed 24 starts, with the guest or its neighbours pushed off each site. r²SCAN relaxed every atom, from each ideal site, shaken and without symmetry. It took the PAW files C and Si, and our own optimiser moved the atoms. Any Bader charges are critic2's, on VASP's grid, and any moments are within the PAW spheres. The plane waves had a cutoff of 500 eV, with Gaussian smearing of 0.01 eV, and energies are taken to zero width. The k-mesh was 2×2×1, shifted off Γ. Each final structure was run with and without spin, unless it had closed shells and a gap of over 0.4 eV, and the lower state kept. HSE06 and PBEsol repeated the main sites as single points on r²SCAN's structures, at 500 and 500 eV. The structures were scaled by 1.001 for PBEsol, which brings the pure host to that functional's own volume. HSE06 began from r²SCAN's spin, at the one k-point (¼, ¼, ¼) and with a coarser grid for the orbitals, and its energies add r²SCAN's change from those to its own mesh and grid. There is no spin–orbit coupling, and no vibration or temperature. Neighbours are listed out to 2.30 Å, or to 1.22 times the nearest one's distance if that is more. The clean fault's and the perfect crystal's values are from smaller cells, with their own meshes and cutoffs.", "known_errors": "No segregation energy has been checked against a measurement. Wider or longer cells moved ten guests' energies by 0.003 eV (3%) on average, and at most by 0.019. A search with about three times the starts, and harder shakes, changed one of 32 cases drawn at random by over 0.01 eV: an interstitial H, by 0.08. None of those guests had a lone pair. Any checks and tests that are quoted were made in another program, our DFT code, on like cells. On 33 cases in semiconductors, the two programs' segregation energies differed on average by 0.005 eV (2%) in r²SCAN and 0.004 (2%) in HSE06, and at most by 0.04 of 1.5 eV.", "segregation_energy_on_the_site_nearest_the_fault's_middle_eV": {"r2SCAN": -0.014, "HSE06": -0.007, "PBEsol": -0.023}, "agreement": "A method is within 0.01 of zero, so the sign is unsure. They span 0.016, or 109% of their mean size.", "lowest_site_near_the_fault": {"height_ang": -2.84, "segregation_energy_eV": {"r2SCAN": -0.023, "HSE06": -0.018, "PBEsol": -0.025}}, "sites": [{"height_ang": -0.32, "segregation_energy_eV": {"r2SCAN": -0.014, "HSE06": -0.007, "PBEsol": -0.023}, "r2SCAN": {"without_the_guest": {"stacking": "hexagonal", "neighbours_ang": "3 Si at 1.886, 1 Si at 1.891"}, "neighbours_ang": "3 Si at 2.146, 1 Si at 2.159", "move_off_the_site_ang": 0.01, "gap_on_a_mesh_that_misses_the_band_edges_eV": 1.81}}, {"height_ang": 2.21, "segregation_energy_eV": {"r2SCAN": 0.006, "HSE06": 0.008, "PBEsol": -0.001}, "r2SCAN": {"without_the_guest": {"stacking": "hexagonal", "neighbours_ang": "3 Si at 1.885, 1 Si at 1.891"}, "neighbours_ang": "3 Si at 2.143, 1 Si at 2.163", "move_off_the_site_ang": 0.0, "gap_on_a_mesh_that_misses_the_band_edges_eV": 1.76}}, {"height_ang": -2.84, "segregation_energy_eV": {"r2SCAN": -0.023, "HSE06": -0.018, "PBEsol": -0.025}, "r2SCAN": {"without_the_guest": {"stacking": "cubic", "neighbours_ang": "4 Si at 1.887"}, "neighbours_ang": "4 Si at 2.147", "move_off_the_site_ang": 0.02, "gap_on_a_mesh_that_misses_the_band_edges_eV": 1.88}}, {"height_ang": 4.72, "segregation_energy_eV": {"r2SCAN": 0.004}, "r2SCAN": {"without_the_guest": {"stacking": "cubic", "neighbours_ang": "4 Si at 1.885"}, "neighbours_ang": "3 Si at 2.144, 1 Si at 2.150", "move_off_the_site_ang": 0.01, "gap_on_a_mesh_that_misses_the_band_edges_eV": 1.76}}, {"height_ang": 12.26, "segregation_energy_eV": {"r2SCAN": 0.0}, "r2SCAN": {"without_the_guest": {"stacking": "cubic", "neighbours_ang": "4 Si at 1.885"}, "neighbours_ang": "3 Si at 2.145, 1 Si at 2.150", "move_off_the_site_ang": 0.0, "gap_on_a_mesh_that_misses_the_band_edges_eV": 1.81}}, {"height_ang": -12.89, "role": "the reference", "stands_at_eV": 0.0, "r2SCAN": {"without_the_guest": {"stacking": "cubic", "neighbours_ang": "4 Si at 1.885"}, "neighbours_ang": "3 Si at 2.145, 1 Si at 2.150", "move_off_the_site_ang": 0.0, "gap_on_a_mesh_that_misses_the_band_edges_eV": 1.83}}], "change_in_the_fault's_energy_for_each_percent_of_those_sites_mJ_per_m2": {"about": "It's an estimate for dilute guests spread at random, with no segregation. One part sums the energies on the 4 atomic planes of C nearest the fault, and is uncertain by about 0.4, from the reference alone. The other is from the fault's own stress, as each per cent changes the lattice by +0.255%, taken as alike along all axes.", "r2SCAN": 2.3, "its_parts": {"from_the_sites": -0.5, "from_the_lattice": 2.9}}, "relaxation_volume_at_the_reference_from_the_cell's_pressure_r2SCAN_ang3": 15.8, "clean_fault_r2SCAN": {"energy_mJ_per_m2": 17.3, "expansion_along_the_normal_ang": 0.017, "volume_for_each_site_ang3": 10.32}, "perfect_crystal_r2SCAN": {"space_group": "F-43m (216)", "unstrained_cell_to_which_the_indices_refer": {"a_ang": 4.354, "b_ang": 4.354, "c_ang": 4.354, "alpha": 90.0, "beta": 90.0, "gamma": 90.0}, "bulk_modulus_at_fixed_shape_and_sites_GPa": 228, "unstrained_gap_on_its_own_denser_mesh_eV": 1.73}, "structures_r2SCAN": {"about": "The atoms are those nearest the guest, in Å from it, with z along the fault's normal.", "cell_ang": [[9.236, -5.333, 0.0], [0.0, 10.665, 0.0], [0.0, 0.0, 27.668]], "at_a_height_of_-0.32_ang": ["Si 0.000 0.000 0.000", "Si 1.748 1.008 0.732", "Si 0.000 -2.018 0.732", "Si -1.747 1.009 0.732", "Si 0.000 0.000 -2.159", "Si 0.001 0.000 3.151", "C 1.583 2.725 0.007", "C -1.569 -2.733 0.007", "C -3.151 0.006 0.006", "C -1.581 2.725 0.007", "C 3.152 0.006 0.007", "C 1.570 -2.733 0.007", "C 1.578 0.910 -2.597", "C 0.000 -1.822 -2.597", "C -1.577 0.910 -2.597", "C 1.580 0.911 2.599", "C 0.001 -1.824 2.599", "C -1.578 0.911 2.599"], "at_the_reference": ["Si 0.000 0.000 0.000", "Si -1.748 -1.009 0.725", "Si 1.748 -1.009 0.725", "Si -0.001 2.018 0.725", "Si -0.001 0.000 -2.150", "C 1.574 2.731 0.006", "C 3.152 -0.001 0.006", "C -1.578 -2.729 0.006", "C 1.577 -2.729 0.005", "C -3.152 -0.002 0.006", "C -1.575 2.731 0.006", "C 1.579 0.912 -2.582", "C -0.001 -1.824 -2.582", "C -1.580 0.912 -2.582", "C -1.580 -0.912 2.593", "C 1.578 -0.912 2.593", "C -0.001 1.823 2.593"]}, "run_times": ["r²SCAN relaxation of the perfect crystal, in VASP (2 atoms): 102 s on 16 vCPUs (AMD EPYC).", "r²SCAN relaxation of a fault, with single points of it and of the perfect crystal, in VASP (22 atoms): 481 s on 32 vCPUs (AMD EPYC).", "a search of a guest's sites and forms on the learned potential PET-MAD (264 atoms): 167 s on 16 vCPUs (Intel Xeon).", "r²SCAN runs of the wide cell without a guest, in VASP, 2 runs (264 atoms): 1,343 to 3,918 s each on 32 vCPUs (AMD EPYC, Intel Xeon).", "r²SCAN relaxation and single point of a guest at one site, in VASP, 6 runs (264 atoms): 2,942 to 3,833 s each on 32 vCPUs (AMD EPYC).", "HSE06 single points on r²SCAN's structures, in VASP, 4 runs (264 atoms): 1,822 to 3,302 s each on 32 vCPUs (AMD EPYC, Intel Xeon).", "PBEsol search for the perfect crystal's volume, in VASP (2 atoms): 15 s on 16 vCPUs (AMD EPYC).", "PBEsol single points on r²SCAN's structures, in VASP, 4 runs (264 atoms): 364 to 461 s each on 32 vCPUs (AMD EPYC)."]}